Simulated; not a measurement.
{"property": "cleavage", "host": "SnO", "host_structure": "litharge", "plane": "(0 0 1)", "series": ["The cleavage of litharge SnO", "The cleavage of litharge crystals on (0 0 1)"], "definition": "The work of separation is the energy to part the crystal at a cut, per unit area, and so is the sum of the two new faces' energies. The rigid one moves the two sides apart with no atom relaxed, and the traction is its slope with the opening. The cut is the one with the lowest relaxed work that was found in the plane's own cell, and the lowest work also counts any wider cell that was searched. Griffith's toughness is the stress intensity at which a sharp mode-I crack on this plane releases the lowest work, by anisotropic elasticity in plane strain. It is given as a range over the directions of the crack's front. It leaves out lattice trapping and plastic flow, so a ductile metal's real toughness is far higher. The z axis is the plane's normal, so a slab's upper face is (0 0 1).", "method": "r²SCAN+rVV10 in VASP 6.6.1 (a patched build), on 16 atoms that are 19.1 Å thick, in a cell of 3.80 × 3.80 Å, with about 12.5 Å of vacuum once they're apart. The learned potential PET-MAD ranked 3 cuts of the plane's own cell, and searched the lowest for other forms, in 36 relaxations from shakes and bursts of heat. It searched 2 doubled cells and the 2×2 one likewise, for reconstructions and stepped cuts, in 1169 more. r²SCAN+rVV10 then relaxed the starts that are listed, and every value and structure here is DFT's. No atom was added or removed, and a reconstruction of a longer period would be missed. Forms in which N or O pairs as in a molecule were left out, where there was any other. Proposed forms in which a layer peels off were left out, since in a metastable crystal they begin another phase. So were clean faces on which the search's heat or hard shakes had put an atom on another element's site, or sunk one metal below another, which takes diffusion. The slab's middle, with 6 of its atoms, was held as in the crystal. The rest was relaxed on 36 k-points, and the energy is on 98 k-points, with Gaussian smearing of 0.1 eV and, where its faces differ, a dipole correction. A relaxation had that only if the slab has a gap and its two vacuum levels differ by over 1 eV. The closed cell has the same points in the plane, and its cut was opened by lengthening its third vector, with fewer points along that as it opens. All values are from plane waves to 600 eV and the PAW datasets Sn_d_GW and O_GW_new. Stresses were corrected for the basis's Pulay stress. The clean cells were run without spin. rev-vdW-DF2 and optB88-vdW repeated the key energies, and the traction at r²SCAN+rVV10's peak, as single points on its structures, strained to their own lattices. The other functionals had the starting moments of r²SCAN+rVV10's magnetic states, and tried no others. Bader's charges are from critic2. Neighbours are listed out to 2.71 Å, or to 1.22 times the nearest one's distance if that is more, and gaps are those on the k-mesh. There is no spin–orbit coupling, zero-point motion or temperature.", "known_errors": "On the cases calculated so far, the main method missed its check against published measurements, most of them taken from abstracts or at second hand: Griffith's toughness was off by 31% (0.18 MPa√m) at the median of 37 measured planes of brittle crystals, and too low in 25, and the order was right in 92% of the pairs whose measurements differ by over 30%. The plane of lowest toughness was one that is seen to cleave most readily in 36 of 47 crystals. In a sample of planes, a finer k-mesh or a thicker slab moved the work by under 1%, but by 3% where a face reconstructs deeply. Single points in a second code, our DFT code, on the same structures gave most works within 2%, and all within about 4%. With dispersion a slab still attracts its images: twice the vacuum raised such functionals' works by up to 0.013 J/m², which is 3% of a layered crystal's. A harder search of the wider cells was then added wherever a wider form competes, except in metallic elements, but such a plane may have a still lower one. The traction is that of the cut of the lowest rigid work, and on the learned potential another cut's peak is over 10% lower in 4% of planes. ", "rigid_work_of_separation_J_per_m2": {"r2SCAN+rVV10": 0.521, "rev-vdW-DF2": 0.403, "optB88-vdW": 0.428}, "relaxed_work_of_separation_J_per_m2": {"r2SCAN+rVV10": 0.517, "rev-vdW-DF2": 0.409, "optB88-vdW": 0.442}, "agreement_on_the_lowest_work": "The methods span 0.108 J/m², or 24% of their mean size.", "peak_traction_GPa": {"r2SCAN+rVV10": 2.13, "rev-vdW-DF2": 1.69, "optB88-vdW": 1.62}, "agreement_on_the_traction": "The methods span 0.51 GPa, or 28% of their mean size.", "opening_at_the_peak_r2SCAN+rVV10_ang": 0.8, "Griffith_toughness_r2SCAN+rVV10_MPa_sqrt_m": [0.148, 0.153], "stiffness_along_the_normal_r2SCAN+rVV10_GPa": 29, "cut": {"bonds_broken_in_the_cell": "none", "outermost_atoms": "1 Sn on both faces", "gap_between_its_atomic_planes_ang": 2.48}, "perfect_crystal_r2SCAN+rVV10": {"space_group": "P4/nmm (129)", "conventional_cell_to_which_the_indices_refer": {"a_ang": 3.799, "c_ang": 4.776}, "gap_eV": 0.0, "atoms": [{"element": "Sn", "neighbours_ang": "4 O at 2.219", "bader_charge_e": 1.33}, {"element": "O", "neighbours_ang": "4 Sn at 2.219, 4 O at 2.686", "bader_charge_e": -1.33}]}, "rigid_opening_r2SCAN+rVV10": {"columns": ["opening_ang", "energy_J_per_m2", "traction_GPa", "gap_eV"], "rows": ["0 | 0.0 | 0.02 | 0.0", "0.15 | 0.008 | 1.04 | 0.1", "0.3 | 0.028 | 1.68 | 0.15", "0.45 | 0.055 | 1.99 | 0.18", "0.6 | 0.085 | 2.08 | 0.22", "0.8 | 0.127 | 2.13 | 0.25", "1.05 | 0.178 | 1.91 | 0.28", "1.4 | 0.242 | 1.7 | 0.31", "1.9 | 0.318 | 1.36 | 0.34", "2.6 | 0.395 | 0.84 | 0.36", "3.6 | 0.456 | 0.38 | 0.37", "apart | 0.521 | – | 0.38"]}, "starts_on_the_coarser_mesh_r2SCAN+rVV10": [{"start": "the rigid cut", "work_J_per_m2": 0.52, "ended": "as the one given"}, {"start": "a shake of the best", "work_J_per_m2": 0.52}], "relaxed_slab_r2SCAN+rVV10": {"slab_gap_eV": 0.38, "ionisation_energy_of_the_highest_filled_level_which_may_be_a_surface_state_eV": 4.33, "outermost_atoms_of_either_face": [{"element": "Sn", "depth_ang": 0.0, "moved_outwards_ang": 0.02, "moved_sideways_ang": 0.0, "neighbours_ang": "4 O at 2.225", "bader_charge_e": 1.34}, {"element": "O", "depth_ang": 1.16, "moved_outwards_ang": 0.0, "moved_sideways_ang": 0.0, "neighbours_ang": "4 Sn at 2.224, 4 O at 2.686", "bader_charge_e": -1.33}, {"element": "Sn", "depth_ang": 2.31, "moved_outwards_ang": 0.0, "moved_sideways_ang": 0.0, "neighbours_ang": "4 O at 2.222", "bader_charge_e": 1.32}], "structure": {"cell_ang": [[3.799, 0.0, 0.0], [0.0, 3.799, 0.0], [0.0, 0.0, 29.1]], "atoms_ang": ["Sn -1.900 0.000 6.234", "O 0.000 0.000 7.394", "O -1.900 -1.900 7.394", "Sn 0.000 -1.900 8.547", "Sn -1.900 0.000 11.027", "O 0.000 0.000 12.174", "O -1.900 -1.900 12.174", "Sn 0.000 -1.900 13.321", "Sn -1.900 0.000 15.802", "O 0.000 0.000 16.949", "O -1.900 -1.900 16.949", "Sn 0.000 -1.900 18.096", "Sn -1.900 0.000 20.577", "O 0.000 0.000 21.729", "O -1.900 -1.900 21.729", "Sn 0.000 -1.900 22.889"]}}, "run_times": ["r²SCAN+rVV10 relaxation of the crystal, in VASP (4 atoms): 630 s on 16 vCPUs (AMD EPYC).", "a search of cuts and their faces on the learned potential PET-MAD (16 atoms): 86 s on 16 vCPUs (Intel Xeon).", "r²SCAN+rVV10 relaxation of a slab, in VASP (16 atoms): 457 s on 16 vCPUs (AMD EPYC).", "r²SCAN+rVV10 relaxation of a slab, from a shake, in VASP (16 atoms): 1,437 s on 16 vCPUs (AMD EPYC).", "r²SCAN+rVV10 single point of the closed cell, in VASP (16 atoms): 574 s on 16 vCPUs (AMD EPYC).", "r²SCAN+rVV10 single point of a slab, in VASP, 2 runs (16 atoms): 642 to 862 s each on 16 vCPUs (AMD EPYC).", "r²SCAN+rVV10 single point of a partly opened cut, in VASP, 10 runs (16 atoms): 361 to 1,006 s each on 16 vCPUs (AMD EPYC).", "rev-vdW-DF2 relaxation of the crystal, in VASP (4 atoms): 248 s on 16 vCPUs (AMD EPYC).", "rev-vdW-DF2 single point of the closed cell, in VASP (16 atoms): 359 s on 16 vCPUs (Intel Xeon).", "rev-vdW-DF2 single point of a slab, in VASP, 2 runs (16 atoms): 394 to 437 s each on 16 vCPUs (AMD EPYC).", "rev-vdW-DF2 single point of a partly opened cut, in VASP (16 atoms): 595 s on 16 vCPUs (AMD EPYC).", "optB88-vdW relaxation of the crystal, in VASP (4 atoms): 227 s on 16 vCPUs (AMD EPYC).", "optB88-vdW single point of the closed cell, in VASP (16 atoms): 482 s on 16 vCPUs (AMD EPYC).", "optB88-vdW single point of a slab, in VASP, 2 runs (16 atoms): 362 to 433 s each on 16 vCPUs (AMD EPYC).", "optB88-vdW single point of a partly opened cut, in VASP (16 atoms): 649 s on 16 vCPUs (AMD EPYC).", "a search of faces in a wider cell on the learned potential PET-MAD, 3 runs (32 to 64 atoms): 816 to 3,298 s each on 16 vCPUs (AMD EPYC, Intel Xeon).", "r²SCAN+rVV10 phonons and stiffness of the unstrained crystal, in VASP (32 atoms): 4,164 s on 32 vCPUs (AMD EPYC)."]}